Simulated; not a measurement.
{"title": "Diffusion of W through Ni₂Si, as an interstitial", "series": ["Guests in Ni₂Si, between the sites", "W in silicides, between the sites"], "method": "Plane-wave PAW DFT in our DFT code, in a neutral periodic cell of the ideal crystal, of fixed size, at 0 K, with no zero-point energy or spin–orbit coupling. The learned potential PET-OMat-S 1.0 proposed starting structures, and gives none of the values. r²SCAN relaxed them with quicker settings: a 2×2×2 k-mesh, a smearing of 0.2 eV, coarser grids, larger cores for a host's late metals, and plane waves that fade out around 390 eV. r²SCAN's energies are single points at those structures, on a 7×7×6 mesh (interpolated from a coarser one) with that cutoff at 510 eV and a search for lower electronic and magnetic states, and are extrapolated from a smearing of 0.1 eV to none. PBEsol, RPBE and optB86b-vdW gave single points on the coarse mesh, with spin only where r²SCAN has moments and with those structures stretched to each one's own lattice, and take r²SCAN's correction for the mesh.", "search": "The potential found 41 forms and tried 150 paths between them. r²SCAN then made 41 relaxations, screened the saddles that could matter by single points, and made 32 climbing-image elastic bands, from bent starts. No saddle's vibrations were calculated. The search lets the guest push out a host atom that stays near, but adds no other defect to the ideal crystal. This is diffusion through the perfect lattice, while in a real film grain boundaries are often much faster.", "definitions": "The migration barrier is the highest saddle of the lowest path found on which the guest can travel without end, over the defect's lowest form. The highest saddle over the guest's own element is the solution energy plus the barrier. The guest comes from body-centred cubic W. A relaxation volume is by how much the defect would swell the crystal at a fixed shape (which the bulk modulus also assumes), and directions are on the conventional cell's three axes.", "known_errors": "Interstitials' barriers in compounds haven't been checked against measurements. In tests, a final mesh 1.6 times as dense moved 9 barriers by 0.01 eV on average (0.4% of their size, and 0.03 eV at most), and 21 vacancies' formation energies by 0.03 eV on average (1.4% of their size, and 0.13 eV at most). Cells of twice the size moved 14 barriers by 0.09 eV on average (3.0% of their size, and 0.39 eV at most), and 12 vacancies' formation energies by 0.07 eV on average (2.3% of their size, and 0.29 eV at most). VASP in our DFT code's place moved 7 barriers by 0.01 eV on average (0.3% of their size, and 0.02 eV at most), and 4 vacancies' formation energies by 0.01 eV on average (0.3% of their size, and 0.02 eV at most). The search can miss a lower path or form. Of 53 routes that a test searched again, twice as hard and with other potentials, 4 ended with a saddle or a resting form over 0.1 eV lower, and 2 with one that much higher, by up to 23% of the barrier. ", "doubts": ["Some of these results are doubtful; see the notes after them."], "host": {"name": "Ni₂Si", "structure": "Co₂Si type", "space_group": "Pnma (62)", "r²SCAN lattice constants, Å": [4.93, 3.698, 7.01], "r²SCAN bulk modulus, GPa": 219, "supercell": "96 sites, at least 10.19 Å from their images", "formation energy, eV per atom": {"r²SCAN": -0.53, "PBEsol": -0.62, "RPBE": -0.51, "optB86b-vdW": -0.54}, "r²SCAN mean Bader charges, e": {"Ni": -0.28, "Si": 0.56}, "r²SCAN chemical potentials, in eV from the pure elements'": {"Ni-rich": {"Ni": 0.0, "Si": -1.58}, "Si-rich": {"Ni": -0.79, "Si": 0.0}}}, "values": {"migration barrier, eV": {"r²SCAN": 1.95, "PBEsol": 1.84, "RPBE": 1.77, "optB86b-vdW": 1.83}, "solution energy, eV": {"r²SCAN": 4.4, "PBEsol": 4.53, "RPBE": 3.87, "optB86b-vdW": 4.11}, "highest saddle over the guest's own element, eV": {"r²SCAN": 6.36, "PBEsol": 6.37, "RPBE": 5.65, "optB86b-vdW": 5.95}, "directions": "That barrier is for travel along [0 1 0] or any equivalent.", "migration barrier in all three dimensions, eV": {"r²SCAN": 2.39, "PBEsol": 2.24, "RPBE": 2.16, "optB86b-vdW": 2.2}, "agreement": "r²SCAN, PBEsol, RPBE and optB86b-vdW put the migration barrier from 1.77 to 1.95 eV, a spread of 9% of r²SCAN's value."}, "rates": {"about": "Each is log₁₀ of a rate in s⁻¹, as ν exp(−E/kT) with that functional's energy. ν is 1.8 THz, the frequency in a sine-shaped well of the limiting hop's r²SCAN height, length and mass. That leaves out the entropy and the number of equivalent hops, which can add two or more decades, and an error of 0.1 eV is 0.75 decades at 400 °C.", "one interstitial's passages over the highest saddle": {"100 °C": {"r²SCAN": -14.1, "PBEsol": -12.6, "RPBE": -11.7, "optB86b-vdW": -12.5}, "400 °C": {"r²SCAN": -2.4, "PBEsol": -1.5, "RPBE": -1.0, "optB86b-vdW": -1.5}, "800 °C": {"r²SCAN": 3.1, "PBEsol": 3.6, "RPBE": 3.9, "optB86b-vdW": 3.6}}}, "the lowest form, in r²SCAN": {"form": "The guest is on a site of Ni, 0.11 Å from its centre. Empty or shared site: Ni (3.7 Å from the guest). An atom of Ni (2.6 Å from the guest) lies off the sites, 2.07 Å from an atom of Si. An atom of Ni (4.7 Å from the guest) lies off the sites, 2.04 Å from an atom of Si.", "guest's nearest atoms' distances, Å": {"Si": [2.44, 2.5, 2.52, 2.6, 2.62], "Ni": [2.62, 2.62, 2.65, 2.66, 2.66, 2.71, 2.75, 2.78, 2.83, 3.16]}, "guest's Bader charge, e": 0.58, "guest's Bader volume, Å³": 13.8, "guest's moment, μB": 0.0, "relaxation volume, Å³": 25.1, "atoms around the guest (x y z from it, Å)": "Si -1.45 -1.91 -0.47; Si 1.02 -0.03 -2.28; Si -1.78 1.70 -0.50; Si 1.35 1.74 1.39; Ni 1.51 -1.91 -0.96; Si 1.20 -1.91 1.35; Ni 2.53 -0.12 0.67; Ni 0.02 2.64 -0.11; Ni 0.65 -0.06 2.58; Ni -2.53 -0.10 0.81; Ni 1.81 1.70 -1.07; Ni -2.11 -0.08 -1.76; Ni -1.15 1.76 1.82; Ni -1.06 -1.89 1.83; Ni -0.45 1.78 -2.57; Ni -0.46 -1.79 -2.64; Si -1.61 -0.05 3.03"}, "the highest saddle, in r²SCAN": {"on a hop in which": "the guest moves 2.14 Å, an atom of Ni moves 1.81 Å, an atom of Ni moves 1.64 Å and an atom of Ni moves 1.12 Å", "guest's nearest atoms' distances, Å": {"Ni": [2.26, 2.28, 2.38, 2.74, 2.76, 2.77, 2.8, 2.82, 2.83, 2.9], "Si": [2.32, 2.5, 2.58]}, "guest's Bader charge, e": 0.42, "guest's Bader volume, Å³": 14.0, "guest's moment, μB": 0.0, "relaxation volume, Å³": 28.6, "atoms around the guest (x y z from it, Å)": "Ni -2.05 0.81 -0.52; Ni 0.91 -1.61 -1.33; Si 1.99 1.15 0.31; Ni 0.00 -1.56 1.80; Si -1.23 0.58 2.10; Si -1.65 -1.22 -1.57; Ni 0.52 2.48 -1.04; Ni -0.48 0.67 -2.64; Ni 2.39 -1.20 0.73; Ni 0.05 2.42 1.41; Ni -2.43 -1.15 0.86; Ni 1.36 0.51 2.43; Ni 1.99 0.60 -2.02; Ni -1.01 -2.98 -0.26; Si 1.24 -3.13 0.28"}, "path": {"about": "Energies here are r²SCAN's with the quicker settings, over form A, which is the lowest with the final ones. These hops can be repeated without end, and each round advances the guest by 3.7 Å along [0 1 0] on average.", "forms": {"A": {"energy, eV": 0.0, "form": "The guest is on a site of Ni, 0.11 Å from its centre. Empty or shared site: Ni (3.7 Å from the guest). An atom of Ni (2.6 Å from the guest) lies off the sites, 2.07 Å from an atom of Si. An atom of Ni (4.7 Å from the guest) lies off the sites, 2.04 Å from an atom of Si."}, "B": {"energy, eV": 0.45, "form": "The guest is on a site of Ni, 0.28 Å from its centre. Empty or shared site: Ni (2.3 Å from the guest). An atom of Ni (2.5 Å from the guest) lies off the sites, 2.09 Å from an atom of Si. An atom of Ni (2.7 Å from the guest) lies off the sites, 2.2 Å from an atom of Ni."}, "C": {"energy, eV": 0.95, "form": "The guest is on a site of Ni, 0.1 Å from its centre. Empty or shared site: Ni (2.6 Å from the guest). An atom of Ni (2.7 Å from the guest) lies off the sites, 2.06 Å from an atom of Si. An atom of Ni (2.7 Å from the guest) lies off the sites, 2.06 Å from an atom of Si."}, "D": {"energy, eV": 1.41, "form": "The guest is on a site of Ni, 0.45 Å from its centre. Empty or shared site: Ni (2.9 Å from the guest). An atom of Ni (2.3 Å from the guest) lies off the sites, 2.07 Å from an atom of Si. An atom of Ni (3.7 Å from the guest) lies off the sites, 2.05 Å from an atom of Si."}, "E": {"energy, eV": 1.11, "form": "The guest is on a site of Ni, 0.57 Å from its centre. Empty or shared site: Ni (3.2 Å from the guest). An atom of Ni (2.3 Å from the guest) lies off the sites, 2.07 Å from an atom of Si. An atom of Ni (3.9 Å from the guest) lies off the sites, 2.15 Å from an atom of Ni."}}, "hops": [{"from": "B", "to": "C", "in which": "an atom of Ni moves 1.66 Å and an atom of Ni moves 1.16 Å", "top, eV": 1.02}, {"from": "C", "to": "B", "in which": "an atom of Ni moves 1.66 Å and an atom of Ni moves 1.16 Å", "top, eV": 1.02}, {"from": "B", "to": "D", "in which": "an atom of Ni moves 1.49 Å and an atom of Ni moves 1.31 Å", "top, eV": 1.42}, {"from": "D", "to": "E", "in which": "the guest moves 2.14 Å, an atom of Ni moves 1.81 Å, an atom of Ni moves 1.64 Å and an atom of Ni moves 1.12 Å", "top, eV": 1.97}, {"from": "E", "to": "D", "in which": "the guest moves 2.14 Å, an atom of Ni moves 1.81 Å, an atom of Ni moves 1.64 Å and an atom of Ni moves 1.12 Å", "top, eV": 1.97}, {"from": "D", "to": "B", "in which": "an atom of Ni moves 1.49 Å and an atom of Ni moves 1.31 Å", "top, eV": 1.42}]}, "notes_on_the_results": {"doubts": ["With the highest saddle the whole cell distorts (its far half by 0.12 Å), so that energy may depend much on the cell's size."]}, "run_times": ["r²SCAN relaxation of the perfect supercell, in our DFT code (96 atoms): 31 s on 16 vCPUs (AMD EPYC).", "r²SCAN single points at the full cutoff, on the fine mesh with a search for lower electronic states, and on the coarse mesh, in our DFT code, 9 runs (96 to 97 atoms): 29 to 40 s each on one H100.", "single points in PBEsol, RPBE, optB86b-vdW, in our DFT code, 2 runs (96 to 97 atoms): 16 to 38 s each on one H100.", "relaxations of a reference crystal or molecule in each functional, in our DFT code, 8 runs (1 to 12 atoms): 6 to 52 s each on 8 vCPUs (AMD EPYC).", "a search for forms and paths with the learned potential PET-OMat-S 1.0, which only proposes structures (97 atoms): 1,491 s on 8 vCPUs (Intel Xeon).", "a stretch of the search for the lowest path, which is many r²SCAN relaxations and elastic bands, in our DFT code (97 atoms): 610 s on one H100."]}